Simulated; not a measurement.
{"formula": "Ba2SrRuO6", "space_group": "I4/m", "property": "magnetic ground state among collinear orders", "method": {"name": "r²SCAN", "program": "dft", "known_error": "On oxides and halides that come out as metals without a U in our tests, it told rightly whether a magnet has a net moment or is an antiferromagnet in 25 of 44, and gave moments to 32 of 38 that have no magnetic order. Its competing phases and elements may have used one too. Put on one zero, their energies agreed within 0.13 meV per atom in nine of ten, but about one magnetic run in fifty ended in another state."}, "notes": ["The moments are spins alone, and a site's is that within a sphere whose radius is about 0.4 of its atom's shortest bond. That holds only a third to three quarters of a 4d or 5d ion's spin.", "A label such as O1 counts that element's sites, in the structure's order.", "The polarisation is averaged over about 0.1 eV.", "Without a U, r²SCAN can turn an insulating oxide or halide with moments into a metal.", "r²SCAN can give a metal moments that are too large, or that the real one lacks, and can choose the wrong order."], "caution": "Some of these results are doubtful; see the notes after them.", "values": {"magnetic_order": "ferromagnetic", "kind_of_order_is_decided_in_this_method": false, "net_moment_μB_per_formula_unit": 2.0, "magnetisation_T": 0.15, "site_moments_μB": {"Ru": 1.07, "O1": 0.1, "O2": 0.05}, "spin_polarisation_at_fermi_level_percent": 100, "whole_band_gap_of_the_insulating_spin_eV": 1.13, "list_of_orders": [{"order": "parallel spins", "energy_meV_per_magnetic_atom": 0}, {"order": "spins opposed in none of the Ru–Ru pairs at 5.97 Å and all at 6.06 Å", "energy_meV_per_magnetic_atom": 2.2}, {"order": "spins opposed in half of the Ru–Ru pairs at 5.97 Å and half at 6.06 Å", "energy_meV_per_magnetic_atom": 6.4}, {"order": "spins opposed in all of the Ru–Ru pairs at 5.97 Å and half at 6.06 Å", "energy_meV_per_magnetic_atom": 8.5}]}, "structure": {"cell": {"a": 5.974, "c": 8.695}, "sites": [["Ba", "4d", 0, 0.5, 0.25], ["Sr", "2a", 0, 0, 0], ["Ru", "2b", 0, 0, 0.5], ["O", "4e", 0, 0, 0.276], ["O", "8h", 0.2307, 0.3293, 0]], "relaxed_in": "r²SCAN", "starting_structure": "a guess, made by putting other elements into another crystal's structure, and relaxing or resizing it with learned potentials"}, "ground_state": {"method": "r²SCAN", "program": "dft", "energy_above_hull_meV_per_atom": 2}, "notes_on_the_results": {"notes": ["By their coarse meshes of k-points, the list's energies can be several meV off.", "The magnetic order is undecided, since the lowest states are too close to rank with confidence. One of them has opposed spins and no net moment, and the values are for another.", "This is the lowest state found from seven collinear starts. The list's distances and energies, per Ru, are from rougher runs with fewer k-points, on the structure relaxed from parallel spins. With the two compared states relaxed and with the full k-points, the best other state lies 2.6 meV per Ru higher. The list leaves out the state without moments, which lies at +441.", "The Ru ions lie on a symmetry axis and, by a rough count from the net moment, may have their d level partly filled. Uniform strains that split it led to no clearly lower state, but no run started from a Jahn–Teller distortion that alternates from ion to ion. So r²SCAN could have missed a gap that needs such a distortion, or an order of the orbitals or charges.", "It is a half-metal, with its gap in the minority spin.", "The ground state leaves out spin–orbit coupling, which is strong on Ru, and can change or remove the moments, and with them the order and any gap."]}}